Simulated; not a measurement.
{"property": "nucleation of a metal on a surface: a small cluster, flat against heaped", "metal": "Sn", "atoms": 6, "substrate": "monolayer WSe₂", "series": ["Sn clusters on monolayer WSe₂, by the number of atoms", "Clusters of 6 atoms on monolayer WSe₂, by the metal", "Clusters of 6 Sn atoms, by the substrate"], "slab": "It's one free-standing layer. Its cell has 48 atoms.", "method": "Plane-wave PAW DFT, with a dipole correction, a 2×2 k-mesh and 0.03 eV of Gaussian smearing, from which the energies are extrapolated to none. r²SCAN+rVV10 (cutoff 450 eV) chose the structures. PBEsol (420 eV) and rev-vdW-DF2 (420 eV) relaxed those again wherever they give a value, with no wider search. Each of these has its own lattice constant. HSE06+D3(BJ) (420 eV) gives single points on r²SCAN+rVV10's structures. In the DFT code each final energy had a search for lower electronic states with collinear spins, which doesn't try every magnetic order. There is no spin–orbit, zero-point or thermal term, and no vibrations were calculated. The free atom is in each method's lowest state, which needn't be the real atom's.", "search": "The learned potentials PET-MAD-S v1.6.0 and PET-OMat-S v1.0.0 (with D3) and a third one relaxed 490 random, grown and altered starts, and any that split or came within 4.3 Å of its periodic image was dropped. r²SCAN+rVV10 at 450 eV on a 1×1 k-mesh shifted off Γ began to relax 22 of their low structures, and went on with 8, of which 3 had the full settings. A potential also chose some of the relaxations' steps, but every structure here ends on DFT's own forces (at most 0.06 eV/Å, or 0.08 in the other relaxed methods).", "definitions": "A cluster is heaped if an atom sits on top of others, or stands over 1.2 Å above one and clearly further from the slab, so an upright one counts. Any other is called flat, and can be tilted, puckered or even three-dimensional. Either may be a saddle. One under which a bond of the slab has parted counts apart, as reacted. Reactions, alloying and defects weren't searched for. But for their difference, the energies are of the lower of flat and heaped, and a positive binding is a gain.", "known_errors": "This method missed our own marks against measurements. In r²SCAN+rVV10, dimers' binding on metals had a median error of 47% (0.09 eV; always guessing the measured median gives 34%), too strong in 6 of 14, with the right sign in 10 of 11 changes over 0.1 eV. Lone atoms' binding, nearly all on metals, had a median error of 26% (0.53 eV; always guessing the measured median gives 15%), too strong in 21 of 26, with the right sign in 48 of 62 changes over 0.1 eV. Whether the flat cluster of six is the lower gave the observed wetting in 50 of 59 pairs, and wrongly said 'wets' in 9 and 'does not wet' in 0, while guessing that metals alone are wetted gets 50. No nitride, silica or passivated face was among these. A search of twice the effort from another seed, on 25 random pairs of this sort, ended over 0.1 eV lower for 8 of 129 structures and as much higher for 1 (by at most 1.2 eV, or 11% of that one's binding against free atoms). It found 6 forms that the first hadn't, and missed 3. With a denser mesh (and a metal one layer thicker) or a wider sheet, the binding per atom of 12 clusters of four against free atoms moved by at most 0.09 eV (2%). Heaped less flat moved by at most 0.11 eV (10% of its mean size), but for one case whose new search missed the lowest heap, by 2.0 eV.", "doubts": ["Some of these results are doubtful; see the notes after them."], "note": "Its flat form's atoms differ in height by 1.1 Å, so that form isn't a level layer.", "energies_eV": {"heaped less flat, for the whole cluster (positive if flat is lower)": {"r²SCAN+rVV10": -1.1, "PBEsol": -1.14, "rev-vdW-DF2": -0.96, "HSE06+D3(BJ)": -0.63}, "binding per atom, against lone adatoms": {"r²SCAN+rVV10": 1.81, "PBEsol": 1.97, "rev-vdW-DF2": 1.79, "HSE06+D3(BJ)": 1.67}, "binding of the last atom, against a lone adatom": {"r²SCAN+rVV10": 2.56, "PBEsol": 2.74, "rev-vdW-DF2": 2.46}, "binding per atom, against free atoms": {"r²SCAN+rVV10": 2.79, "PBEsol": 2.96, "rev-vdW-DF2": 2.77, "HSE06+D3(BJ)": 2.87}, "binding against two clusters, of 4 and 2 atoms": {"r²SCAN+rVV10": 3.14, "PBEsol": 3.27, "rev-vdW-DF2": 2.82, "HSE06+D3(BJ)": 2.44}, "binding against two clusters, of 3 and 3 atoms": {"r²SCAN+rVV10": 3.71, "PBEsol": 3.75, "rev-vdW-DF2": 3.45}}, "agreement_on_the_sign": {"heaped less flat, for the whole cluster (positive if flat is lower)": "all 4 methods agree", "binding per atom, against lone adatoms": "all 4 methods agree"}, "structures_in_r²SCAN+rVV10": {"surface_cell_ang": [[13.2, 0.0], [6.6, 11.43]], "flat": {"shape": "three-dimensional", "raised_atoms": 0, "distances_between_neighbours_ang": [2.76, 2.78, 2.89, 2.9, 2.9, 2.91, 2.93, 3.06, 3.07], "each_atom's_nearest_in_the_slab_ang": ["Se 4.10", "Se 3.03", "Se 4.28", "Se 3.62", "Se 3.13", "Se 3.32"], "heights_over_the_clean_slab's_highest_atom_but_H_ang": [3.97, 2.97, 4.01, 3.26, 2.91, 3.13], "largest_move_of_a_slab_atom_but_H_ang": 0.03, "bader_charge_e": 0.31, "atoms'_Hirshfeld_moments_muB": [0.0, 0.0, 0.0, 0.0, 0.0, 0.0], "moment_of_the_cell_muB": 0.0, "highest_filled_and_lowest_empty_level_on_the_mesh_from_the_vacuum_eV": [-4.55, -3.86], "binding_within_the_cluster_lifted_off_and_frozen_eV": 14.23, "binding_of_that_frozen_cluster_to_the_slab_eV": 1.4, "distance_to_its_periodic_image_ang": 6.0, "atoms_from_its_middle_ang": ["Sn 1.36 -0.56 0.60", "Sn 1.05 2.18 -0.41", "Sn -1.33 0.54 0.63", "Sn -1.66 3.17 -0.12", "Sn -1.05 -2.14 -0.47", "Sn 1.63 -3.19 -0.24"], "nearest_slab_atoms_ang": ["Se 0.72 1.90 -3.40", "Se -0.93 -0.96 -3.36", "Se 0.72 -3.81 -3.38"]}, "heaped": {"shape": "three-dimensional", "raised_atoms": 3, "distances_between_neighbours_ang": [2.87, 2.88, 2.88, 2.89, 2.9, 2.91, 2.91, 2.92, 3.23, 3.27, 3.37, 3.38, 3.4], "each_atom's_nearest_in_the_slab_ang": ["Se 6.06", "Se 3.79", "Se 3.57", "Se 3.63", "Se 5.94", "Se 5.87"], "heights_over_the_clean_slab's_highest_atom_but_H_ang": [5.81, 3.44, 3.42, 3.35, 5.77, 5.78], "largest_move_of_a_slab_atom_but_H_ang": 0.01, "bader_charge_e": 0.11, "atoms'_Hirshfeld_moments_muB": [0.0, 0.0, 0.0, 0.0, 0.0, 0.0], "moment_of_the_cell_muB": 0.0, "highest_filled_and_lowest_empty_level_on_the_mesh_from_the_vacuum_eV": [-5.22, -3.58], "binding_within_the_cluster_lifted_off_and_frozen_eV": 16.06, "binding_of_that_frozen_cluster_to_the_slab_eV": 0.67, "distance_to_its_periodic_image_ang": 9.8, "atoms_from_its_middle_ang": ["Sn -1.07 -0.50 1.21", "Sn 1.15 0.48 -1.15", "Sn -1.71 1.05 -1.17", "Sn -0.46 -1.93 -1.24", "Sn 0.36 2.00 1.17", "Sn 1.73 -1.10 1.18"], "nearest_slab_atoms_ang": ["Se -0.77 1.25 -4.61", "Se 0.88 -1.61 -4.60", "Se 2.53 1.25 -4.60", "Se -2.42 -1.61 -4.59"]}}, "states_in_HSE06+D3(BJ)": {"flat": {"moment_of_the_cell_muB": 0.0, "highest_filled_and_lowest_empty_level_on_the_mesh_from_the_vacuum_eV": [-4.56, -3.69]}, "heaped": {"moment_of_the_cell_muB": 0.0, "highest_filled_and_lowest_empty_level_on_the_mesh_from_the_vacuum_eV": [-5.37, -3.38]}, "clean slab": {"band_edges_from_the_vacuum_on_a_3x3_mesh_through_Gamma_eV": [-5.48, -3.44]}, "D3's_part_of_heaped_less_flat_which_can_jump_with_coordination_eV": 0.92}, "lone_adatom": {"binding_against_the_free_atom_eV": {"r²SCAN+rVV10": 0.98, "PBEsol": 0.99, "rev-vdW-DF2": 0.98, "HSE06+D3(BJ)": 1.2}, "in_r²SCAN+rVV10": {"each_atom's_nearest_in_the_slab_ang": ["Se 2.69"], "heights_over_the_clean_slab's_highest_atom_but_H_ang": [2.65], "largest_move_of_a_slab_atom_but_H_ang": 0.04, "bader_charge_e": 0.18, "atoms'_Hirshfeld_moments_muB": [1.5], "moment_of_the_cell_muB": 2.0, "highest_filled_and_lowest_empty_level_on_the_mesh_from_the_vacuum_eV": [-4.49, -3.51]}}, "free_atom's_unpaired_electrons": {"r²SCAN+rVV10": 2.0, "PBEsol": 2.0, "rev-vdW-DF2": 2.0, "HSE06+D3(BJ)": 2.0}, "clean_slab_in_r²SCAN+rVV10": {"band_edges_from_the_vacuum_on_a_3x3_mesh_through_Gamma_eV": [-5.35, -3.64]}, "other_runs": "Those of the lone adatom, the clean slab and the other references are in this pair's record of two atoms, and each smaller cluster's in its own.", "notes_on_the_results": {"doubts": ["The program questioned the state or energy of the free atom in PBEsol (fractionally_occupied_shell) and the free atom in rev-vdW-DF2 (fractionally_occupied_shell)."]}, "run_times": ["relaxations with a learned potential, and not DFT, 5 runs (54 atoms): 1 to 16 s each on one shared H100.", "search for a cluster's structures on the learned potential PET-MAD-S v1.6.0 (54 atoms): 187 s on 8 vCPUs (AMD EPYC).", "search for a cluster's structures on the learned potential PET-OMat-S v1.0.0 (54 atoms): 177 s on 8 vCPUs (Intel Xeon).", "r²SCAN+rVV10 points of a first look at a cluster, in the DFT code, 10 runs (54 atoms): 97 to 294 s each on 8 vCPUs (AMD EPYC, AMD EPYC 9755, Intel Xeon).", "r²SCAN+rVV10 points of a first look at a cluster (first steps chosen on PET-MAD-S v1.6.0, corrected to them), in the DFT code, 10 runs (54 atoms): 93 to 307 s each on 8 vCPUs (AMD EPYC, Intel Xeon).", "r²SCAN+rVV10 points of a first look at a cluster (first steps chosen on PET-OMat-S v1.0.0, corrected to them), in the DFT code, 2 runs (54 atoms): 115 to 159 s each on 8 vCPUs (AMD EPYC, Intel Xeon).", "r²SCAN+rVV10 points that relax a cluster, in the DFT code, 2 runs (54 atoms): 29 to 212 s each on 8 vCPUs (AMD EPYC).", "r²SCAN+rVV10 points that relax a cluster (first steps chosen on PET-MAD-S v1.6.0, corrected to them), in the DFT code, 2 runs (54 atoms): 290 to 1,865 s each on 8 vCPUs (AMD EPYC 9755, Intel Xeon).", "r²SCAN+rVV10 points that relax a cluster (first steps chosen on PET-OMat-S v1.0.0, corrected to them), in the DFT code (54 atoms): 57 s on 8 vCPUs (AMD EPYC).", "r²SCAN+rVV10 points that relax a cluster, with the search for lower states, in the DFT code, 3 runs (54 atoms): 436 to 795 s each on 16 vCPUs (Intel Xeon).", "PBEsol points that relax a cluster, with the search for lower states, in the DFT code, 2 runs (54 atoms): 184 to 212 s each on 16 vCPUs (AMD EPYC, Intel Xeon).", "rev-vdW-DF2 points that relax a cluster, with the search for lower states, in the DFT code, 2 runs (54 atoms): 77 to 197 s each on 16 vCPUs (AMD EPYC, Intel Xeon).", "HSE06+D3(BJ) single point of a cluster on its slab, with the search for lower states, in the DFT code, 2 runs (54 atoms): 812 to 3,844 s each on 32 vCPUs (AMD EPYC, Intel Xeon).", "r²SCAN+rVV10 single points of a cluster lifted off its slab, with the search for lower states, in the DFT code, 2 runs (6 atoms): 107 to 327 s each on 8 vCPUs (Intel Xeon)."]}